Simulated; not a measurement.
{"formula": "CmVO4", "space_group": "I4_1/amd", "property": "magnetic ordering temperature, exchange couplings and magnons", "method": {"name": "r²SCAN fit to collinear orders' energies, with a classical Monte Carlo", "program": "The DFT code and UppASD 6.0.2", "known_error": "Our tests had too few crystals with such spins to give its error."}, "notes": ["The couplings are from the energies of collinear orders, with the relaxed crystal held. 12 runs were made, in cells of up to 24 atoms. The k-meshes have 30 to 64 points.", "The Curie–Weiss temperature is much rougher than an ordering temperature, and can have the wrong sign where couplings compete.", "With the same couplings, quantum spins S would have mean-field and Curie–Weiss temperatures (S + 1)/S times as large as these classical ones.", "The remaining notes are on the crystal's structure and ground state.", "Nearly all the compounds of Cm from which the hull is built are copies of like elements' compounds, so a missing competing phase is likelier than usual.", "The gap in r²SCAN is typically 20 to 30% too narrow, by our tests.", "With spin–orbit coupling a gap in r²SCAN is usually too narrow, so it needn't be nearer the real one than the gap without.", "r²SCAN can choose the wrong magnetic order, or give one to a crystal that really has none."], "caution": "Some of these results are doubtful; see the notes after them.", "structure": {"origin_choice": 2, "cell": {"a": 7.302, "c": 6.415}, "sites": [["Cm", "4a", 0, 0.75, 0.125], ["V", "4b", 0, 0.25, 0.375], ["O", "16h", 0, 0.0689, 0.2059]], "relaxed_in": "r²SCAN", "starting_structure": "a guess, made by putting other elements into another crystal's structure, with its cell estimated from like compounds, by learned potentials and a fit to DFT's volumes"}, "values": {"neel_temperature_K": null}, "ground_state": {"method": "r²SCAN", "program": "dft", "energy_above_hull_meV_per_atom": 0, "magnetic_order": "antiferromagnetic"}, "notes_on_the_results": {"notes": ["Because of the f moments of Cm, none of the figures below is given as a value.", "They are fitted to E = −Σ J e·e over pairs of unit vectors, so a positive J favours parallel spins. There are 5 couplings, out to 7.3 Å, which take in those of longer bonds. The fit misses the energies by 0.00 meV per spin, where those energies span 12 meV per spin. The spins are Cm 7.0 μB, by the orders' net moments. Spin–orbit coupling is left out, and the functional describes the f moments of Cm badly, so what follows may be far from the truth.", "The chief couplings in meV, each with the first atom's number of such neighbours and how their spins lie: Cm–Cm −2.78 (4 at 3.99 Å, opposed), −0.10 (4 at 6.04 Å, opposed), +0.01 (8 at 6.08 Å, parallel), −0.06 (2 at 6.41 Å, parallel), −0.07 (4 at 7.30 Å, parallel).", "All of one atom's couplings add up to: Cm +11.2 meV. In such a sum each counts as positive where it favours this order. In the model, parallel spins lie 12 meV per spin above this order, with the structure held.", "In the model this order is stable against every small turn, so no spiral, canting or other order lies lower.", "In a classical Monte Carlo (UppASD) it orders at 28 K, against 43 K in mean field. The Curie–Weiss temperature is −46 K for these classical spins.", "Magnons, by UppASD's linear spin-wave theory without anisotropy: their band is 3.3 meV wide, and long waves travel at 1.2 km/s in the fastest direction and 0.85 in the slowest."]}, "run_times": {"this_property": ["r²SCAN single point, 11 runs (spin-polarised): from 23 s (12 atoms, 4×4×4 k-mesh) to 2.3 min (24 atoms, 30 k-points) on 4 vCPUs (Intel Xeon), summing to 14 min.", "r²SCAN single point (24 atoms, 32 k-points, spin-polarised): 16 s on 16 vCPUs (Intel Xeon).", "UppASD, classical Heisenberg Monte Carlo temperature scan with the model's ground state and spin waves (2 spins and 22 couplings per cell, supercells of some thousands of spins): 19 s on 16 vCPUs (AMD EPYC).", "Together these used 63 vCPU-minutes."]}}